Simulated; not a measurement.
{"material": "F-43m CdTe(100) on P4/nmm PbBrF(001)", "family": "junctions of semiconductors and insulators", "design": {"substrate": "PbBrF", "film": "CdTe", "fit": 1}, "method": "One abrupt interface between two stoichiometric slabs in vacuum, at 0 K, with the film strained to the substrate. Indices are on the axes of each space group's standard setting. Each crystal was relaxed beforehand in r²SCAN+rVV10 in VASP. The learned potential PET-MAD ranked its faces and endings, and with D3 chose the arrangement, and but for magnetic metals and some other magnets set the film's thinning and inner displacements and each slab's far face, which DFT holds as they are. r²SCAN+rVV10 in our DFT code (PAW, 480 eV, dipole correction) relaxed up to 6 Å on each side of the interface, and the same atoms of each slab alone, for up to three pairs of endings. The values are those of the pair with the highest work of separation less the cost of its two cuts, which is the potential's less what the bare slabs gain in DFT. Band edges are those of the unstrained bulk crystals in HSE06, plus any spin–orbit shift, lined up by the atoms' potentials in each slab's middle, and followed to the interface along any field there. The spin–orbit shifts of PbBrF are HSE06's own, on that build. They're how far the whole zone's edges move, against the mean potential, when the coupling is turned on. The spin–orbit shifts of CdTe are from r²SCAN in VASP.", "check_against_measurements": {"summary": "The valence offsets were compared with published measurements on 103 pairs, whatever face was measured, and the conduction offsets on 40, many of them derived from measured gaps. They were 0.91 and 0.93 eV off (root mean square). Half of the valence offsets were within 0.38 eV, but 19 missed by over 1 eV, and the worst by 3.9 eV. Sorted afterwards, those with a face that is said to be made neutral by a partly filled plane, or with a warning of a field, did no better than predicting no change, and those with a gap of over 6 eV were about 1.2 eV off. The work and the dipole are unchecked. About a fifth of the library was added after this comparison: most of its magnets, ordered alloys and semimetals, every crystal of over 24 atoms, and those with Pr, Nd or a noble gas.", "properties": {"valence offset": {"bar": "missed, with a mean error in a change of 0.92 eV, against a bar of 0.35 and 1.76 for predicting no change", "least_change_taken_as_resolved": "0.95 eV"}, "conduction offset": {"bar": "missed, with a mean error in a change of 0.70 eV, against a bar of 0.35 and 1.42 for predicting no change", "least_change_taken_as_resolved": "0.95 eV"}}}, "known_limit": "Our DFT code often warns that a k-mesh, which is shifted off Γ, lacks the crystal's symmetry. For 107 bulk crystals with that warning, the HSE06 gaps were within 0.1 eV of VASP's. Its effect on the slabs is untested.", "warnings": ["Nothing tests how far the two crystals would react in time, or whether this interface could be grown. Other faces, endings or oxygen contents can give very different values."], "caution": "Some of these results are doubtful; see the notes after them.", "substrate": {"formula": "PbBrF", "space_group": "P4/nmm", "lattice_lengths_A": [4.174, 4.174, 7.55], "face": "(001)", "cells_in_the_ending": 1, "outer_planes_before_relaxing": "Br, Pb at 1.2 Å, F₂ at 2.6 Å", "on_the_relaxed_bare_face": "each element's outermost atom lies at a depth of 0.0 Å for Br, 1.3 Å for Pb and 2.7 Å for F", "hse06_gap_eV": 3.18, "r2scan_rvv10_gap_without_spin_orbit_coupling_eV": 2.93, "spin_orbit_coupling_included": true, "bare_ionisation_energy_eV": 7.61, "bare_electron_affinity_eV": 4.43}, "film": {"formula": "CdTe", "space_group": "F-43m", "lattice_lengths_A": [6.527, 6.527, 6.527], "face": "(100)", "cells_in_the_ending": 2, "outer_planes_before_relaxing": "Cd, Te₂ at 1.6 Å", "on_the_relaxed_bare_face": "each element's outermost atom lies at a depth of 0.0 Å for Cd and 0.0 Å for Te", "note": "The lattice lengths are the unstrained crystal's, and the bare levels the strained film's.", "hse06_gap_eV": 1.29, "r2scan_rvv10_gap_without_spin_orbit_coupling_eV": 1.17, "spin_orbit_coupling_included": true, "bare_ionisation_energy_eV": 5.33, "bare_electron_affinity_eV": 4.04}, "fit": "4 cells of CdTe(100) on 5 of PbBrF(001), with [01-1] along [120], in 87.1 Å² and 146 atoms; the film is strained by +1.1% and +1.1% in the plane and −1.5% along its normal", "values": {"valence_offset_eV": 2.43, "conduction_offset_eV": 0.53, "work_of_separation_J_per_m2": 0.19, "shortest_distance_across_A": 3.24, "interface_dipole_eV": 0.15, "alignment": "staggered (type II), with the lower conduction edge in PbBrF and the higher valence edge in CdTe"}, "standard_errors": {}, "definitions": {"valence_offset_eV": "The film's valence edge less the substrate's.", "conduction_offset_eV": "The film's conduction edge less the substrate's.", "work_of_separation_J_per_m2": "The energy to part the interface into two relaxed slabs, with the film still strained.", "shortest_distance_across_A": "The shortest distance between an atom of the substrate and one of the film.", "interface_dipole_eV": "How far joining raises the film's levels against the substrate's, from where a common vacuum level puts them."}, "search": ["the learned potential PET-MAD, with D3's dispersion, relaxed 32 placings of 2 pairs of endings, and has a work of separation of 0.17 J/m² for this one", "PbBrF ends, before relaxing and in one cell of its face, in Br, Pb at 1.2 Å, F₂ at 2.6 Å", "CdTe(100) is made neutral by a partly filled outer plane, and ends, before relaxing and in 2 cells of its face, in Cd, Te₂ at 1.6 Å"], "other_endings": null, "bonding": "shortest distance across 3.24 Å (Cd–Br, the film's atom first); contacts within 1.17 times their covalent radii and 0.7 Å of both atoms' shortest: none", "structure": {"cell_A": [[4.174, 8.348, 0.0], [-8.348, 4.174, 0.0], [0.0, 0.0, 57.6]], "symbols": "Br Pb F F Pb Br Br Pb F F Pb Br Br Pb F F Pb Br Br Pb F F Pb Br Br Pb F F Pb Br Br Pb F F Pb Br Br Pb F F Pb Br Br Pb F F Pb Br Br Pb F F Pb Br Br Pb F F Pb Br Br Pb F F Pb Br Br Pb F F Pb Br Br Pb F F Pb Br Br Pb F F Pb Br Br Pb F F Pb Br Cd Te Te Cd Cd Te Te Cd Cd Te Te Cd Cd Te Te Cd Cd Te Te Cd Cd Te Te Cd Cd Te Te Cd Cd Te Te Cd Cd Te Te Cd Cd Te Te Cd Cd Te Te Cd Cd Te Te Cd Cd Te Te Cd Cd Te Te Cd", "substrate_atoms": 90, "positions_from_the_learned_potential_A": [[-2.08, 4.18, 7.11], [-4.18, 6.26, 8.38], [-4.17, 4.18, 9.85], [-2.08, 6.26, 9.85], [-2.09, 4.18, 11.3], [-4.17, 6.26, 12.52], [-2.09, 4.17, 14.78], [-4.17, 6.26, 15.97], [-4.17, 4.17, 17.42], [-2.09, 6.26, 17.42], [-2.09, 4.17, 18.87], [-4.17, 6.26, 20.07], [-2.09, 4.17, 22.33], [-4.18, 6.27, 23.48], [-4.18, 4.17, 24.98], [-2.1, 6.29, 24.97], [-2.09, 4.18, 26.38], [-4.15, 6.3, 27.69], [-2.08, 8.35, 7.11], [-4.18, 10.43, 8.38], [-4.17, 8.35, 9.85], [-2.08, 10.44, 9.85], [-2.09, 8.35, 11.3], [-4.17, 10.44, 12.52], [-2.09, 8.35, 14.78], [-4.17, 10.44, 15.97], [-4.17, 8.35, 17.42], [-2.09, 10.44, 17.42], [-2.09, 8.35, 18.87], [-4.17, 10.44, 20.07], [-2.09, 8.35, 22.33], [-4.17, 10.44, 23.53], [-4.16, 8.36, 24.99], [-2.08, 10.44, 25.02], [-2.09, 8.3, 26.48], [-4.25, 10.48, 27.78], [-6.26, 4.18, 7.11], [-0.0, 2.08, 8.38], [-8.35, 4.18, 9.85], [-6.26, 6.26, 9.85], [-6.26, 4.18, 11.3], [0.0, 2.09, 12.52], [-6.26, 4.17, 14.78], [0.0, 2.09, 15.97], [0.0, 0.0, 17.42], [-6.26, 6.26, 17.42], [-6.26, 4.17, 18.87], [0.0, 2.09, 20.07], [-6.26, 4.17, 22.33], [-0.02, 2.06, 23.48], [-4.16, 12.5, 24.99], [-6.23, 6.24, 24.96], [-6.24, 4.2, 26.44], [0.05, 2.07, 27.57], [-6.26, 8.35, 7.11], [-0.0, 6.26, 8.38], [0.0, 4.18, 9.85], [2.09, 6.26, 9.85], [2.09, 4.18, 11.3], [0.0, 6.26, 12.52], [2.09, 4.17, 14.78], [0.0, 6.26, 15.97], [0.0, 4.17, 17.42], [2.09, 6.26, 17.42], [2.09, 4.17, 18.87], [0.0, 6.26, 20.07], [2.09, 4.17, 22.33], [-0.01, 6.28, 23.48], [0.0, 4.17, 24.93], [2.09, 6.27, 24.98], [2.06, 4.16, 26.35], [-0.07, 6.21, 27.64], [2.09, 8.35, 7.11], [-0.0, 10.43, 8.38], [0.0, 8.35, 9.85], [-2.08, 2.09, 9.85], [2.09, 8.35, 11.3], [-4.17, 2.09, 12.52], [2.09, 8.35, 14.78], [-4.17, 2.09, 15.97], [0.0, 8.35, 17.42], [-2.09, 2.09, 17.42], [2.09, 8.35, 18.87], [-4.17, 2.09, 20.07], [2.09, 8.35, 22.33], [-0.04, 10.43, 23.52], [-0.02, 8.37, 25.0], [-2.11, 2.06, 24.96], [2.06, 8.37, 26.43], [-4.08, 2.09, 27.85], [0.19, 4.57, 50.49], [1.37, 6.92, 50.48], [-3.07, 8.47, 50.49], [-7.12, 5.6, 48.83], [-5.03, 9.78, 48.83], [-6.08, 7.7, 47.21], [-3.97, 11.86, 47.21], [-1.9, 10.82, 45.61], [2.28, 8.73, 45.61], [1.24, 6.65, 44.0], [-2.94, 8.73, 44.0], [-0.85, 7.69, 42.39], [-5.03, 9.78, 42.39], [-6.07, 7.69, 40.79], [-3.98, 11.86, 40.79], [-1.9, 10.82, 39.18], [2.28, 8.73, 39.18], [1.24, 6.65, 37.57], [-2.94, 8.73, 37.57], [-0.85, 7.69, 35.96], [-5.03, 9.78, 35.96], [-6.06, 7.7, 34.36], [-3.94, 11.83, 34.39], [0.2, 4.64, 32.78], [-4.02, 6.63, 32.68], [1.07, 6.82, 31.16], [-2.62, 8.52, 31.05], [-4.91, 9.84, 30.8], [-1.89, 10.83, 50.49], [-4.89, 4.84, 50.48], [-0.99, 2.21, 50.49], [-0.86, 7.69, 48.83], [-2.94, 3.52, 48.83], [0.18, 9.78, 47.21], [-1.88, 5.6, 47.21], [0.19, 4.56, 45.61], [-3.98, 6.65, 45.61], [-5.03, 4.56, 44.0], [-0.85, 2.47, 44.0], [-7.11, 5.6, 42.39], [-2.94, 3.52, 42.39], [0.19, 9.78, 40.79], [-1.9, 5.6, 40.79], [0.19, 4.56, 39.18], [-3.98, 6.65, 39.18], [-5.03, 4.56, 37.57], [-0.85, 2.47, 37.57], [-7.11, 5.6, 35.96], [-2.94, 3.52, 35.96], [0.19, 9.79, 34.39], [-1.94, 5.62, 34.37], [-1.91, 10.75, 32.72], [2.32, 8.75, 32.83], [-5.4, 4.66, 31.08], [-0.65, 2.41, 31.21], [-3.07, 3.43, 30.92]], "relaxed_positions_A": [[-2.08, 4.18, 7.11], [-4.18, 6.26, 8.38], [-4.17, 4.18, 9.85], [-2.08, 6.26, 9.85], [-2.09, 4.18, 11.3], [-4.17, 6.26, 12.52], [-2.09, 4.17, 14.78], [-4.17, 6.26, 15.97], [-4.17, 4.17, 17.42], [-2.09, 6.26, 17.42], [-2.09, 4.17, 18.87], [-4.17, 6.26, 20.07], [-2.09, 4.17, 22.33], [-4.17, 6.27, 23.52], [-4.19, 4.17, 24.98], [-2.1, 6.29, 24.97], [-2.09, 4.18, 26.38], [-4.15, 6.29, 27.65], [-2.08, 8.35, 7.11], [-4.18, 10.43, 8.38], [-4.17, 8.35, 9.85], [-2.08, 10.44, 9.85], [-2.09, 8.35, 11.3], [-4.17, 10.44, 12.52], [-2.09, 8.35, 14.78], [-4.17, 10.44, 15.97], [-4.17, 8.35, 17.42], [-2.09, 10.44, 17.42], [-2.09, 8.35, 18.87], [-4.17, 10.44, 20.07], [-2.09, 8.35, 22.33], [-4.16, 10.44, 23.55], [-4.16, 8.37, 24.99], [-2.08, 10.44, 25.02], [-2.09, 8.32, 26.49], [-4.24, 10.49, 27.73], [-6.26, 4.18, 7.11], [-0.0, 2.08, 8.38], [-8.35, 4.18, 9.85], [-6.26, 6.26, 9.85], [-6.26, 4.18, 11.3], [0.0, 2.09, 12.52], [-6.26, 4.17, 14.78], [0.0, 2.09, 15.97], [0.0, 0.0, 17.42], [-6.26, 6.26, 17.42], [-6.26, 4.17, 18.87], [0.0, 2.09, 20.07], [-6.26, 4.17, 22.33], [-0.0, 2.07, 23.53], [-4.16, 12.5, 24.98], [-6.23, 6.25, 24.96], [-6.24, 4.19, 26.46], [0.04, 2.08, 27.52], [-6.26, 8.35, 7.11], [-0.0, 6.26, 8.38], [0.0, 4.18, 9.85], [2.09, 6.26, 9.85], [2.09, 4.18, 11.3], [0.0, 6.26, 12.52], [2.09, 4.17, 14.78], [0.0, 6.26, 15.97], [0.0, 4.17, 17.42], [2.09, 6.26, 17.42], [2.09, 4.17, 18.87], [0.0, 6.26, 20.07], [2.09, 4.17, 22.33], [-0.0, 6.28, 23.53], [0.0, 4.17, 24.93], [2.09, 6.27, 24.97], [2.08, 4.17, 26.37], [-0.06, 6.21, 27.59], [2.09, 8.35, 7.11], [-0.0, 10.43, 8.38], [0.0, 8.35, 9.85], [-2.08, 2.09, 9.85], [2.09, 8.35, 11.3], [-4.17, 2.09, 12.52], [2.09, 8.35, 14.78], [-4.17, 2.09, 15.97], [0.0, 8.35, 17.42], [-2.09, 2.09, 17.42], [2.09, 8.35, 18.87], [-4.17, 2.09, 20.07], [2.09, 8.35, 22.33], [-0.02, 10.43, 23.54], [-0.02, 8.36, 24.99], [-2.11, 2.07, 24.96], [2.07, 8.36, 26.43], [-4.1, 2.08, 27.79], [0.19, 4.57, 50.5], [1.37, 6.92, 50.49], [-3.08, 8.47, 50.49], [-7.12, 5.6, 48.84], [-5.03, 9.78, 48.84], [-6.09, 7.7, 47.21], [-3.97, 11.86, 47.21], [-1.9, 10.82, 45.61], [2.28, 8.73, 45.61], [1.23, 6.65, 44.0], [-2.94, 8.73, 44.0], [-0.85, 7.69, 42.4], [-5.03, 9.78, 42.4], [-6.07, 7.69, 40.79], [-3.99, 11.86, 40.79], [-1.9, 10.82, 39.18], [2.28, 8.73, 39.18], [1.23, 6.65, 37.58], [-2.94, 8.73, 37.58], [-0.85, 7.69, 35.97], [-5.03, 9.78, 35.97], [-6.06, 7.7, 34.35], [-3.95, 11.82, 34.38], [0.2, 4.62, 32.78], [-4.02, 6.62, 32.68], [1.06, 6.82, 31.14], [-2.61, 8.52, 31.02], [-4.92, 9.83, 30.83], [-1.9, 10.83, 50.5], [-4.89, 4.84, 50.49], [-0.99, 2.21, 50.49], [-0.86, 7.69, 48.84], [-2.94, 3.51, 48.84], [0.17, 9.78, 47.21], [-1.89, 5.6, 47.21], [0.19, 4.56, 45.61], [-3.99, 6.65, 45.61], [-5.03, 4.56, 44.0], [-0.85, 2.47, 44.0], [-7.12, 5.6, 42.4], [-2.94, 3.52, 42.4], [0.19, 9.78, 40.79], [-1.9, 5.6, 40.79], [0.19, 4.56, 39.18], [-3.99, 6.65, 39.18], [-5.03, 4.56, 37.58], [-0.85, 2.47, 37.58], [-7.12, 5.6, 35.97], [-2.94, 3.52, 35.97], [0.18, 9.79, 34.37], [-1.94, 5.61, 34.36], [-1.91, 10.76, 32.71], [2.32, 8.75, 32.83], [-5.41, 4.66, 31.05], [-0.63, 2.4, 31.18], [-3.06, 3.43, 30.92]], "largest_force_eV_per_A": 0.066}, "notes_on_the_results": {"warnings": ["CdTe's bare levels, and so the dipole, are those of its partly filled plane, and may be far from a real surface's. So may the line-up, where the crystals hardly bond.", "The joined cell has rearranged, moving an atom of Cd in CdTe by 1.4 Å, and another search could end elsewhere.", "Alone, the slab of CdTe has rearranged, moving an atom of Cd by 1.5 Å, much as in the joined cell. Its bare levels are that slab's, and the work is measured against it.", "The comparison with measurements had no search of the whole zone, and took every spin–orbit shift from r²SCAN, so it doesn't test how the edges of PbBrF are found here."], "why_null": "Values of other_endings that aren't known to be sound are left out."}, "run_times": ["structure search with the learned potential PET-MAD and D3 (146 atoms): 400 s on 16 vCPUs (AMD EPYC).", "r²SCAN+rVV10 potentials and edges of a bulk crystal in our DFT code, 2 runs (2 to 6 atoms): 4 to 6 s each on 16 vCPUs (AMD EPYC).", "HSE06 band edges of a bulk crystal in our DFT code, 2 runs (2 to 6 atoms): 7 to 9 s each on 16 vCPUs (AMD EPYC).", "r²SCAN+rVV10 relaxation of a slab in our DFT code, 5 runs (56 to 146 atoms): 73 to 346 s each on 16 vCPUs (AMD EPYC).", "r²SCAN+rVV10 single point of a slab in our DFT code, 5 runs (56 to 146 atoms): 30 to 153 s each on 16 vCPUs (AMD EPYC).", "HSE06 band edges of PbBrF, at listed points and over the zone, in our DFT code (6 atoms): 11 s on 16 vCPUs (AMD EPYC).", "HSE06 band edges of PbBrF over the zone, without and with spin–orbit coupling, each started from r²SCAN, in our DFT code (6 atoms): 114 s on 16 vCPUs (Intel Xeon).", "HSE06 band edges of CdTe, at listed points and over the zone, in our DFT code (2 atoms): 10 s on 16 vCPUs (AMD EPYC)."]}